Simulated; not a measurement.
{"formula": "Ac2PtN2", "space_group": "I4/mmm", "property": "Bader charges", "method": {"name": "r²SCAN, with Bader's analysis of the density", "program": "our DFT code", "known_error": "In our tests on over 100 crystals, our DFT code's and VASP's mean charges of an element differed by 0.01 e in the median, and by about 0.3 e at most, in perchlorates, where our DFT code's match a calculation with all the electrons."}, "notes": ["A Bader charge is not an oxidation state: in a salt it's usually smaller, and in an alloy it also counts how the atoms share the space.", "Our own script averages the atoms' charges, and gives any maximum of the density on a bond between two like atoms of a non-metal or metalloid to those atoms.", "The values leave out spin–orbit coupling.", "The remaining notes are on the crystal's structure and ground state.", "The ground state's two gaps alone don't show whether spin–orbit coupling has inverted the bands."], "caution": "The crystal's structure or ground state is in some doubt; see the notes after the results.", "values": {"mean_charges_e": {"Pt": -0.53, "Ac": 1.93, "N": -1.66}, "mean_basin_volumes_Å3": {"Pt": 24.8, "Ac": 22.2, "N": 14.5}}, "structure": {"cell": {"a": 3.888, "c": 13.005}, "sites": [["Pt", "2a", 0, 0, 0], ["Ac", "4e", 0, 0, 0.3532], ["N", "4e", 0, 0, 0.1634]], "relaxed_in": "r²SCAN", "starting_structure": "a guess, made by putting other elements into another crystal's structure, and relaxing or resizing it with learned potentials"}, "ground_state": {"method": "r²SCAN", "program": "our DFT code", "energy_above_hull_meV_per_atom": 0, "magnetic_order": "none"}, "notes_on_the_results": {"notes": ["The remaining notes are on the crystal's structure and ground state.", "In r²SCAN, a gap as narrow as this crystal's is often half the real one, or less."]}, "run_times": {"this_property": ["Our DFT code, r²SCAN single point with Bader charges (5 atoms, 400 k-points): 10 s on 4 vCPUs (Intel Xeon)."]}}